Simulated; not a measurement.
{"material": "Fm-3m BaTe(100) on P-1 HfZrO₄(001) [baddeleyite (001)]", "family": "junctions of semiconductors and insulators", "design": {"substrate": "HfZrO4", "film": "BaTe", "fit": 1}, "method": "One abrupt interface between two stoichiometric slabs in vacuum, at 0 K, with the film strained to the substrate. Indices are on the axes of each space group's standard setting. Each crystal was relaxed beforehand in r²SCAN+rVV10 in VASP. The learned potential PET-MAD ranked its faces and endings, and with D3 chose the arrangement, and but for magnetic metals and some other magnets set the film's thinning and inner displacements and each slab's far face, which DFT holds as they are. r²SCAN+rVV10 in our DFT code (PAW, 480 eV, dipole correction) relaxed up to 6 Å on each side of the interface, and the same atoms of each slab alone, for up to three pairs of endings. The values are those of the pair with the highest work of separation less the cost of its two cuts, which is the potential's less what the bare slabs gain in DFT. Band edges are those of the unstrained bulk crystals in HSE06, plus any spin–orbit shift from r²SCAN in VASP, lined up by the atoms' potentials in each slab's middle, and followed to the interface along any field there.", "check_against_measurements": {"summary": "The valence offsets were compared with published measurements on 103 pairs, whatever face was measured, and the conduction offsets on 40, many of them derived from measured gaps. They were 0.91 and 0.93 eV off (root mean square). Half of the valence offsets were within 0.38 eV, but 19 missed by over 1 eV, and the worst by 3.9 eV. Sorted afterwards, those with a face that is said to be made neutral by a partly filled plane, or with a warning of a field, did no better than predicting no change, and those with a gap of over 6 eV were about 1.2 eV off. The work and the dipole are unchecked. About a fifth of the library was added after this comparison: most of its magnets, ordered alloys and semimetals, every crystal of over 24 atoms, and those with Pr, Nd or a noble gas.", "properties": {"valence offset": {"bar": "missed, with a mean error in a change of 0.92 eV, against a bar of 0.35 and 1.76 for predicting no change", "least_change_taken_as_resolved": "0.95 eV"}, "conduction offset": {"bar": "missed, with a mean error in a change of 0.70 eV, against a bar of 0.35 and 1.42 for predicting no change", "least_change_taken_as_resolved": "0.95 eV"}}}, "known_limit": "Our DFT code often warns that a k-mesh, which is shifted off Γ, lacks the crystal's symmetry. For 107 bulk crystals with that warning, the HSE06 gaps were within 0.1 eV of VASP's. Its effect on the slabs is untested.", "warnings": ["HfZrO₄ is a small ordered cell, which stands for a crystal whose mixed atoms are usually disordered. Its gap and band edges may differ from a random one's by a few tenths of an eV.", "Nothing tests how far the two crystals would react in time, or whether this interface could be grown. Other faces, endings or oxygen contents can give very different values."], "caution": "Some of these results are doubtful; see the notes after them.", "substrate": {"formula": "HfZrO4", "space_group": "P-1", "lattice_lengths_A": [5.118, 5.194, 5.295], "face": "(001)", "cells_in_the_ending": 1, "outer_planes_before_relaxing": "O, ZrO at 0.8 Å, HfO at 1.6 Å, O₂ at 2.5 Å (the cut goes through a plane of O₂, and leaves it partly filled, with O)", "on_the_relaxed_bare_face": "each element's outermost atom lies at a depth of 0.0 Å for O, 0.9 Å for Zr and 1.2 Å for Hf", "hse06_gap_eV": 5.37, "r2scan_rvv10_gap_without_spin_orbit_coupling_eV": 4.29, "spin_orbit_coupling_included": true, "bare_ionisation_energy_eV": 8.3, "bare_electron_affinity_eV": 2.93}, "film": {"formula": "BaTe", "space_group": "Fm-3m", "lattice_lengths_A": [7.02, 7.02, 7.02], "face": "(100)", "cells_in_the_ending": 1, "outer_planes_before_relaxing": "BaTe, BaTe at 3.5 Å", "on_the_relaxed_bare_face": "each element's outermost atom lies at a depth of 0.0 Å for Te and 0.1 Å for Ba", "note": "The lattice lengths are the unstrained crystal's, and the bare levels the strained film's.", "hse06_gap_eV": 2.04, "r2scan_rvv10_gap_without_spin_orbit_coupling_eV": 1.92, "spin_orbit_coupling_included": true, "bare_ionisation_energy_eV": 4.68, "bare_electron_affinity_eV": 2.64}, "fit": "1 cell of BaTe(100) on 1 of HfZrO₄(001), with [01-1] along [100], in 26.6 Å² and 60 atoms; the film is strained by +4.6% and +3.1% in the plane and −1.0% along its normal", "values": {"valence_offset_eV": 2.53, "conduction_offset_eV": -0.79, "work_of_separation_J_per_m2": 0.96, "shortest_distance_across_A": 2.61, "interface_dipole_eV": -1.08, "alignment": "straddling (type I), with the lower conduction edge in BaTe and the higher valence edge in BaTe"}, "standard_errors": {}, "definitions": {"valence_offset_eV": "The film's valence edge less the substrate's.", "conduction_offset_eV": "The film's conduction edge less the substrate's.", "work_of_separation_J_per_m2": "The energy to part the interface into two relaxed slabs, with the film still strained.", "shortest_distance_across_A": "The shortest distance between an atom of the substrate and one of the film.", "interface_dipole_eV": "How far joining raises the film's levels against the substrate's, from where a common vacuum level puts them."}, "search": ["the learned potential PET-MAD, with D3's dispersion, relaxed 32 placings of 2 pairs of endings, and has a work of separation of 1.03 J/m² for this one", "HfZrO₄ ends, before relaxing and in one cell of its face, in O, ZrO at 0.8 Å, HfO at 1.6 Å, O₂ at 2.5 Å (the cut goes through a plane of O₂, and leaves it partly filled, with O)", "BaTe ends, before relaxing and in one cell of its face, in BaTe, BaTe at 3.5 Å", "HfZrO₄'s indices are on its ordered cell's axes, and its (001) is the (001) face of its parent baddeleyite"], "other_endings": ["in the same DFT with HfZrO₄ ending in O, HfO at 0.8 Å, ZrO at 1.5 Å, O₂ at 2.5 Å (the cut goes through a plane of O₂, and leaves it partly filled, with O), which ranks 0.11 J/m² behind: valence offset +2.48 eV, conduction offset −0.85 eV, dipole −1.20 eV and work of separation 0.90 J/m², with a bare ionisation energy of 8.36 eV for HfZrO₄ and Ba–O nearest across (its joined cell's furthest atom, of O, moved 0.48 Å)"], "bonding": "shortest distance across 2.61 Å (Ba–O, the film's atom first); contacts within 1.17 times their covalent radii and 0.7 Å of both atoms' shortest: Ba–O 3.8 per nm² at 2.61 Å, Te–Zr 3.8 per nm² at 3.08 Å", "structure": {"cell_A": [[5.118, 0.0, 0.0], [0.012, 5.194, 0.0], [0.0, 0.0, 53.76]], "symbols": "O O Zr Hf O O O O Hf Zr O O O O Zr Hf O O O O Hf Zr O O O O Zr Hf O O O O Hf Zr O O O O Zr Hf O O O O Hf Zr O O Ba Te Ba Te Ba Te Ba Te Ba Te Ba Te", "substrate_atoms": 48, "positions_from_the_learned_potential_A": [[2.81, 3.72, 6.85], [5.11, 1.07, 7.2], [1.57, 5.01, 7.75], [3.94, 2.48, 8.03], [0.36, 3.68, 8.51], [2.36, 1.36, 8.92], [2.75, 4.0, 9.42], [4.69, 1.72, 9.96], [1.27, 2.86, 10.34], [3.51, 0.26, 10.72], [0.07, 4.31, 11.08], [1.92, 1.36, 11.68], [2.39, 3.86, 11.99], [4.22, 0.89, 12.67], [0.84, 5.0, 12.95], [3.05, 2.41, 13.38], [4.78, 3.48, 13.65], [1.48, 1.3, 14.36], [1.98, 3.94, 14.57], [3.81, 1.76, 15.28], [0.41, 2.83, 15.55], [2.62, 0.24, 15.98], [4.36, 4.34, 16.26], [1.04, 1.37, 16.97], [1.56, 3.86, 17.18], [3.35, 0.88, 17.9], [5.09, 4.99, 18.17], [2.19, 2.4, 18.6], [3.91, 3.47, 18.88], [0.62, 1.28, 19.58], [1.12, 3.93, 19.8], [2.94, 1.75, 20.5], [4.67, 2.82, 20.78], [1.76, 0.23, 21.2], [3.5, 4.33, 21.48], [0.19, 1.34, 22.19], [0.68, 3.85, 22.47], [2.5, 0.88, 23.11], [4.22, 4.98, 23.42], [1.31, 2.35, 23.82], [3.05, 3.44, 24.09], [4.92, 1.24, 24.76], [0.28, 3.92, 25.22], [2.15, 1.57, 25.72], [3.77, 2.77, 25.96], [1.0, 0.21, 26.54], [2.73, 4.19, 26.87], [4.79, 1.67, 27.32], [1.05, 4.87, 46.82], [3.6, 2.27, 46.91], [3.61, 2.28, 43.46], [1.05, 4.87, 43.44], [1.05, 4.87, 39.97], [3.6, 2.27, 39.97], [3.6, 2.27, 36.49], [1.05, 4.87, 36.49], [1.05, 4.87, 33.0], [3.6, 2.28, 33.06], [3.61, 2.27, 29.56], [1.0, 4.85, 29.59]], "relaxed_positions_A": [[2.81, 3.72, 6.85], [5.11, 1.07, 7.2], [1.57, 5.01, 7.75], [3.94, 2.48, 8.03], [0.36, 3.68, 8.51], [2.36, 1.36, 8.92], [2.75, 4.0, 9.42], [4.69, 1.72, 9.96], [1.27, 2.86, 10.34], [3.51, 0.26, 10.72], [0.07, 4.31, 11.08], [1.92, 1.36, 11.68], [2.39, 3.86, 11.99], [4.22, 0.89, 12.67], [0.84, 5.0, 12.95], [3.05, 2.41, 13.38], [4.78, 3.48, 13.65], [1.48, 1.3, 14.36], [1.98, 3.94, 14.57], [3.81, 1.76, 15.28], [0.41, 2.83, 15.55], [2.62, 0.24, 15.98], [4.36, 4.34, 16.26], [1.04, 1.37, 16.97], [1.56, 3.86, 17.18], [3.35, 0.88, 17.9], [5.09, 4.99, 18.17], [2.19, 2.4, 18.6], [3.91, 3.47, 18.88], [0.62, 1.28, 19.58], [1.12, 3.93, 19.8], [2.94, 1.75, 20.5], [4.67, 2.82, 20.78], [1.76, 0.23, 21.2], [3.5, 4.33, 21.48], [0.19, 1.35, 22.17], [0.68, 3.84, 22.46], [2.5, 0.87, 23.11], [4.22, 4.97, 23.42], [1.31, 2.35, 23.82], [3.06, 3.43, 24.07], [4.92, 1.24, 24.74], [0.29, 3.92, 25.2], [2.14, 1.59, 25.72], [3.77, 2.77, 25.96], [1.0, 0.21, 26.55], [2.75, 4.21, 26.84], [4.79, 1.68, 27.3], [1.06, 4.89, 46.84], [3.61, 2.29, 46.92], [3.62, 2.3, 43.48], [1.05, 4.89, 43.46], [1.06, 4.89, 39.99], [3.61, 2.29, 39.99], [3.61, 2.29, 36.51], [1.06, 4.89, 36.51], [1.05, 4.89, 33.04], [3.61, 2.29, 33.04], [3.62, 2.3, 29.55], [1.01, 4.87, 29.58]], "largest_force_eV_per_A": 0.068}, "notes_on_the_results": {"warnings": ["HfZrO₄'s bare levels, and so the dipole, are those of its partly filled plane, and may be far from a real surface's. So may the line-up, where the crystals hardly bond.", "In the slab of BaTe, the elements' potentials have shifted from the bulk's by amounts that differ by 0.28 eV, and their mean places its edges."]}, "run_times": ["structure search with the learned potential PET-MAD and D3 (60 atoms): 163 s on 16 vCPUs (Intel Xeon).", "r²SCAN+rVV10 potentials and edges of a bulk crystal in our DFT code, 2 runs (2 to 12 atoms): 6 to 9 s each on 16 vCPUs (AMD EPYC).", "HSE06 band edges of a bulk crystal in our DFT code, 2 runs (2 to 12 atoms): 9 s each on 16 vCPUs (AMD EPYC).", "r²SCAN+rVV10 relaxation of a slab in our DFT code, 5 runs (12 to 60 atoms): 27 to 137 s each on 16 vCPUs (AMD EPYC, Intel Xeon).", "r²SCAN+rVV10 single point of a slab in our DFT code, 5 runs (12 to 60 atoms): 8 to 62 s each on 16 vCPUs (AMD EPYC, Intel Xeon)."]}